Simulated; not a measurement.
{"property": "nucleation of a metal on a surface: a small cluster, flat against heaped", "metal": "W", "atoms": 2, "substrate": "a free monolayer of MoS₂, with one top S in 16 missing", "series": ["W clusters on a free monolayer of MoS₂, with one top S in 16 missing, by the number of atoms", "Clusters of 2 atoms on a free monolayer of MoS₂, with one top S in 16 missing, by the metal", "Clusters of 2 W atoms, by the substrate"], "slab": "The sheet has the bulk crystal's lattice, and one atom is held so that it can't drift. Its cell has 47 atoms.", "method": "Plane-wave PAW DFT, with a dipole correction, a 2×2 k-mesh and 0.03 eV of Gaussian smearing, from which the energies are extrapolated to none. r²SCAN+rVV10 (cutoff 450 eV) chose the structures. PBEsol (420 eV) and rev-vdW-DF2 (420 eV) relaxed those again wherever they give a value, with no wider search. All are on r²SCAN+rVV10's lattice. HSE06+D3(BJ) (420 eV) gives single points on r²SCAN+rVV10's structures. In the DFT code each final energy had a search for lower electronic states with collinear spins, which doesn't try every magnetic order. There is no spin–orbit, zero-point or thermal term, and no vibrations were calculated. The free atom is in each method's lowest state, which needn't be the real atom's.", "search": "The learned potentials PET-MAD-S v1.6.0 and PET-OMat-S v1.0.0 (with D3) and a third one relaxed 350 random, grown and altered starts, and any that split or came within 4.3 Å of its periodic image was dropped. r²SCAN+rVV10 at 450 eV on a 1×1 k-mesh shifted off Γ began to relax 20 of their low structures, and went on with 6, of which 4 had the full settings. A potential also chose some of the relaxations' steps, but every structure here ends on DFT's own forces (at most 0.06 eV/Å, or 0.08 in the other relaxed methods).", "definitions": "A cluster is heaped if an atom sits on top of others, or stands over 1.2 Å above one and clearly further from the slab, so an upright one counts. Any other is called flat, and can be tilted, puckered or even three-dimensional. Either may be a saddle. One under which a bond of the slab has parted counts apart, as reacted. Reactions, alloying and defects weren't searched for. But for their difference, the energies are of the lower of flat and heaped, and a positive binding is a gain.", "known_errors": "This method missed our own marks against measurements. In r²SCAN+rVV10, dimers' binding on metals had a median error of 47% (0.09 eV; always guessing the measured median gives 34%), too strong in 6 of 14, with the right sign in 10 of 11 changes over 0.1 eV. Lone atoms' binding, nearly all on metals, had a median error of 26% (0.53 eV; always guessing the measured median gives 15%), too strong in 21 of 26, with the right sign in 48 of 62 changes over 0.1 eV. Whether the flat cluster of six is the lower gave the observed wetting in 50 of 59 pairs, and wrongly said 'wets' in 9 and 'does not wet' in 0, while guessing that metals alone are wetted gets 50. No nitride, silica or passivated face was among these. A search of twice the effort from another seed, on 25 random pairs of this sort, ended over 0.1 eV lower for 8 of 129 structures and as much higher for 1 (by at most 1.2 eV, or 11% of that one's binding against free atoms). It found 6 forms that the first hadn't, and missed 3. With a denser mesh (and a metal one layer thicker) or a wider sheet, the binding per atom of 12 clusters of four against free atoms moved by at most 0.09 eV (2%). Heaped less flat moved by at most 0.11 eV (10% of its mean size), but for one case whose new search missed the lowest heap, by 2.0 eV.", "doubts": ["The lone adatom sits in the cell's one vacancy, so a binding against lone adatoms or smaller clusters sets one cluster on one vacancy against parts that each have their own. It's far weaker than the binding of an atom that arrives over the perfect sheet, and a negative value doesn't mean that the atoms repel.", "Some of these results are doubtful; see the notes after them."], "note": "Its flat form's atoms differ in height by 1.0 Å, so that form isn't a level layer.", "energies_eV": {"heaped less flat, for the whole cluster (positive if flat is lower)": {"r²SCAN+rVV10": 3.6, "PBEsol": 3.89, "rev-vdW-DF2": 3.51, "HSE06+D3(BJ)": 3.79}, "binding per atom, against lone adatoms": {"r²SCAN+rVV10": 0.19, "PBEsol": 0.35, "rev-vdW-DF2": 0.32, "HSE06+D3(BJ)": -0.05}, "binding of the last atom, against a lone adatom": {"r²SCAN+rVV10": 0.38, "PBEsol": 0.7, "rev-vdW-DF2": 0.64, "HSE06+D3(BJ)": -0.11}, "energy per atom over the bulk metal": {"r²SCAN+rVV10": 3.46, "PBEsol": 3.32, "rev-vdW-DF2": 3.26}, "binding per atom, against free atoms": {"r²SCAN+rVV10": 4.89, "PBEsol": 5.82, "rev-vdW-DF2": 5.47, "HSE06+D3(BJ)": 5.07}}, "agreement_on_the_sign": {"heaped less flat, for the whole cluster (positive if flat is lower)": "all 4 methods agree", "binding per atom, against lone adatoms": "the methods disagree"}, "reacted_over_the_lowest_intact_in_r²SCAN+rVV10_eV": -0.86, "structures_in_r²SCAN+rVV10": {"surface_cell_ang": [[12.69, 0.0], [-6.35, 10.99]], "flat": {"shape": "a line", "raised_atoms": 0, "distances_between_neighbours_ang": [2.27], "each_atom's_nearest_in_the_slab_ang": ["Mo 2.63, Mo 2.63, S 2.64, S 2.64, Mo 2.92", "S 2.37, S 2.37"], "heights_over_the_clean_slab's_highest_atom_but_H_ang": [0.31, 1.34], "largest_move_of_a_slab_atom_but_H_ang": 0.18, "bader_charge_e": 0.9, "atoms'_Hirshfeld_moments_muB": [-0.2, 1.3], "moment_of_the_cell_muB": 2.0, "highest_filled_and_lowest_empty_level_on_the_mesh_from_the_vacuum_eV": [-4.63, -4.09], "binding_within_the_cluster_lifted_off_and_frozen_eV": 3.56, "binding_of_that_frozen_cluster_to_the_slab_eV": 6.22, "distance_to_its_periodic_image_ang": 11.0, "atoms_from_its_middle_ang": ["W 0.00 1.01 -0.51", "W 0.00 -1.01 0.51"], "nearest_slab_atoms_ang": ["S 1.61 -2.16 -0.79", "S -1.61 -2.16 -0.79", "Mo 1.65 1.41 -2.52", "Mo -1.65 1.41 -2.52", "S -1.54 3.14 -0.81", "S 1.54 3.14 -0.81", "Mo 0.00 -1.25 -2.36", "S -3.16 0.48 -0.89", "S 3.16 0.48 -0.89"]}, "heaped": {"shape": "a line", "raised_atoms": 1, "distances_between_neighbours_ang": [2.22], "each_atom's_nearest_in_the_slab_ang": ["S 2.34, S 2.47, S 2.49", "S 3.67"], "heights_over_the_clean_slab's_highest_atom_but_H_ang": [1.53, 3.56], "largest_move_of_a_slab_atom_but_H_ang": 0.09, "bader_charge_e": 0.77, "atoms'_Hirshfeld_moments_muB": [-1.3, 2.7], "moment_of_the_cell_muB": 0.0, "highest_filled_and_lowest_empty_level_on_the_mesh_from_the_vacuum_eV": [-4.65, -4.14], "binding_within_the_cluster_lifted_off_and_frozen_eV": 3.67, "binding_of_that_frozen_cluster_to_the_slab_eV": 2.51, "distance_to_its_periodic_image_ang": 12.0, "atoms_from_its_middle_ang": ["W -0.07 -0.45 -1.01", "W 0.07 0.45 1.01"], "nearest_slab_atoms_ang": ["S -0.01 1.32 -2.55", "S 1.57 -1.57 -2.48", "S -1.72 -1.58 -2.49", "Mo -0.07 -0.63 -4.08"]}, "reacted": {"shape": "a line", "distances_between_neighbours_ang": [2.34], "each_atom's_nearest_in_the_slab_ang": ["S 2.22, S 2.39, S 2.43", "S 2.51, S 2.52, S 2.59, Mo 2.62, Mo 2.63"], "heights_over_the_clean_slab's_highest_atom_but_H_ang": [1.39, 0.28], "slab_bonds_parted": {"Mo–S": 3}, "largest_move_of_a_slab_atom_but_H_ang": 2.83, "bader_charge_e": 1.69, "atoms'_Hirshfeld_moments_muB": [0.7, -0.1], "moment_of_the_cell_muB": 0.0, "highest_filled_and_lowest_empty_level_on_the_mesh_from_the_vacuum_eV": [-5.08, -4.66], "distance_to_its_periodic_image_ang": 11.0, "atoms_from_its_middle_ang": ["W -0.01 -1.03 0.55", "W 0.01 1.03 -0.55"], "nearest_slab_atoms_ang": ["S 0.05 0.70 1.94", "S 1.59 -2.16 -0.81", "S -1.60 -2.24 -0.82", "S 1.56 2.98 -0.85", "S -1.56 3.08 -0.82", "Mo 1.62 1.31 -2.60", "Mo -1.69 1.37 -2.54", "Mo -0.01 -1.27 -2.38", "S -3.20 0.44 -0.90"]}}, "states_in_HSE06+D3(BJ)": {"flat": {"moment_of_the_cell_muB": 2.0, "highest_filled_and_lowest_empty_level_on_the_mesh_from_the_vacuum_eV": [-4.76, -3.79]}, "heaped": {"moment_of_the_cell_muB": 0.0, "highest_filled_and_lowest_empty_level_on_the_mesh_from_the_vacuum_eV": [-4.89, -3.92]}, "clean slab": {"band_edges_from_the_vacuum_on_a_3x3_mesh_through_Gamma_eV": [-6.25, -4.62]}, "D3's_part_of_heaped_less_flat_which_can_jump_with_coordination_eV": 0.5}, "lone_adatom": {"binding_against_the_free_atom_eV": {"r²SCAN+rVV10": 4.7, "PBEsol": 5.47, "rev-vdW-DF2": 5.15, "HSE06+D3(BJ)": 5.13}, "in_r²SCAN+rVV10": {"each_atom's_nearest_in_the_slab_ang": ["Mo 2.52, Mo 2.53, S 2.56, S 2.57"], "heights_over_the_clean_slab's_highest_atom_but_H_ang": [0.12], "largest_move_of_a_slab_atom_but_H_ang": 0.17, "bader_charge_e": 0.55, "atoms'_Hirshfeld_moments_muB": [1.5], "moment_of_the_cell_muB": 2.0, "highest_filled_and_lowest_empty_level_on_the_mesh_from_the_vacuum_eV": [-4.74, -4.24]}}, "free_atom's_unpaired_electrons": {"r²SCAN+rVV10": 6.0, "PBEsol": 6.0, "rev-vdW-DF2": 6.0, "HSE06+D3(BJ)": 6.0}, "bulk_metal_cohesive_energy_eV": {"r²SCAN+rVV10": 8.35, "PBEsol": 9.14, "rev-vdW-DF2": 8.73}, "clean_slab_in_r²SCAN+rVV10": {"band_edges_from_the_vacuum_on_a_3x3_mesh_through_Gamma_eV": [-6.02, -4.85]}, "notes_on_the_results": {"doubts": ["Only the flat cluster has an atom in the vacancy, so heaped less flat is largely the vacancy's binding, and not a preference of shape.", "With 2 W a reacted structure lies lower in r²SCAN+rVV10, so the intact ones that the energies use are only metastable.", "The program questioned the state or energy of the flat cluster in HSE06+D3(BJ) (dispersion_reference_change, unconfirmed_state)."]}, "run_times": ["relaxations with a learned potential, and not DFT, 6 runs (48 to 49 atoms): 1 to 10 s each on one shared H100.", "search for a cluster's structures on the learned potential PET-MAD-S v1.6.0, 2 runs (48 to 49 atoms): 134 to 160 s each on 8 vCPUs (AMD EPYC).", "search for a cluster's structures on the learned potential PET-OMat-S v1.0.0, 2 runs (48 to 49 atoms): 129 to 138 s each on 8 vCPUs (AMD EPYC, Intel Xeon).", "r²SCAN+rVV10 points of a first look at a cluster, in the DFT code, 11 runs (48 to 49 atoms): 115 to 572 s each on 8 vCPUs (AMD EPYC, Intel Xeon).", "r²SCAN+rVV10 points of a first look at a cluster (first steps chosen on PET-MAD-S v1.6.0, corrected to them), in the DFT code, 8 runs (48 to 49 atoms): 112 to 277 s each on 8 vCPUs (AMD EPYC, Intel Xeon).", "r²SCAN+rVV10 points of a first look at a cluster (first steps chosen on PET-OMat-S v1.0.0, corrected to them), in the DFT code, 8 runs (48 to 49 atoms): 123 to 185 s each on 8 vCPUs (AMD EPYC, Intel Xeon).", "r²SCAN+rVV10 points that relax a cluster (first steps chosen on PET-MAD-S v1.6.0, corrected to them), in the DFT code, 5 runs (48 to 49 atoms): 37 to 178 s each on 8 vCPUs (AMD EPYC, Intel Xeon).", "r²SCAN+rVV10 points that relax a cluster, in the DFT code, 4 runs (48 to 49 atoms): 156 to 872 s each on 8 vCPUs (AMD EPYC, Intel Xeon).", "r²SCAN+rVV10 points that relax a cluster, with the search for lower states (first steps chosen on PET-MAD-S v1.6.0, corrected to them), in the DFT code, 3 runs (48 to 49 atoms): 166 to 543 s each on 16 vCPUs (AMD EPYC, Intel Xeon).", "r²SCAN+rVV10 points that relax a cluster, with the search for lower states, in the DFT code, 4 runs (49 atoms): 198 to 1,055 s each on 16 vCPUs (AMD EPYC, Intel Xeon, Intel Xeon 6975P-C).", "PBEsol points that relax a cluster, with the search for lower states (first steps chosen on PET-MAD-S v1.6.0, corrected to them), in the DFT code, 2 runs (49 atoms): 137 to 144 s each on 16 vCPUs (AMD EPYC, Intel Xeon).", "rev-vdW-DF2 points that relax a cluster, with the search for lower states (first steps chosen on PET-MAD-S v1.6.0, corrected to them), in the DFT code, 2 runs (49 atoms): 170 to 194 s each on 16 vCPUs (AMD EPYC, Intel Xeon).", "HSE06+D3(BJ) single point of a cluster on its slab, with the search for lower states, in the DFT code, 3 runs (48 to 49 atoms): 1,220 to 2,130 s each on 32 vCPUs (AMD EPYC, Intel Xeon).", "r²SCAN+rVV10 single points of a cluster lifted off its slab, with the search for lower states, in the DFT code, 2 runs (2 atoms): 98 to 111 s each on 8 vCPUs (AMD EPYC 9755).", "r²SCAN+rVV10 relaxation of a clean slab (47 atoms): 125 s on 16 vCPUs (AMD EPYC).", "test of whether clusters break a slab's bonds, on the learned potential PET-MAD-S v1.6.0 (51 atoms): 172 s on 4 vCPUs (AMD EPYC).", "test of whether clusters break a slab's bonds, on the learned potential PET-OMat-S v1.0.0 (51 atoms): 85 s on 4 vCPUs (AMD EPYC).", "drawing of a cluster's random starts, 14 runs (48 to 53 atoms): 1 to 6 s each on 4 vCPUs (AMD EPYC, Intel Xeon).", "r²SCAN+rVV10 points that relax a cluster (first steps chosen on PET-OMat-S v1.0.0, corrected to them), in the DFT code, 2 runs (48 atoms): 42 to 211 s each on 8 vCPUs (AMD EPYC, Intel Xeon).", "r²SCAN+rVV10 points that relax a cluster, with the search for lower states (first steps chosen on PET-OMat-S v1.0.0, corrected to them), in the DFT code (48 atoms): 278 s on 16 vCPUs (Intel Xeon).", "PBEsol relaxation of a clean slab, 2 runs (47 atoms): 14 to 40 s each on 16 vCPUs (AMD EPYC).", "PBEsol points that relax a cluster, with the search for lower states (first steps chosen on PET-OMat-S v1.0.0, corrected to them), in the DFT code (48 atoms): 121 s on 16 vCPUs (AMD EPYC).", "rev-vdW-DF2 relaxation of a clean slab, 2 runs (47 atoms): 23 to 50 s each on 16 vCPUs (AMD EPYC).", "rev-vdW-DF2 points that relax a cluster, with the search for lower states (first steps chosen on PET-OMat-S v1.0.0, corrected to them), in the DFT code (48 atoms): 264 s on 16 vCPUs (Intel Xeon).", "r²SCAN+rVV10 single point of a clean slab, with the search for lower states, in the DFT code (47 atoms): 124 s on 16 vCPUs (AMD EPYC).", "r²SCAN+rVV10 states of a free atom in the DFT code (1 atoms): 31 s on 8 vCPUs (AMD EPYC).", "r²SCAN+rVV10 relaxation of a bulk metal in the DFT code (1 atoms): 9 s on 8 vCPUs (AMD EPYC).", "r²SCAN+rVV10 single point of a clean slab, for its band edges, in the DFT code (47 atoms): 10 s on one H200.", "PBEsol single point of a clean slab, with the search for lower states, in the DFT code (47 atoms): 35 s on 16 vCPUs (AMD EPYC).", "PBEsol states of a free atom in the DFT code (1 atoms): 13 s on 8 vCPUs (AMD EPYC).", "PBEsol relaxation of a bulk metal in the DFT code (1 atoms): 8 s on 8 vCPUs (AMD EPYC).", "rev-vdW-DF2 single point of a clean slab, with the search for lower states, in the DFT code (47 atoms): 39 s on 16 vCPUs (AMD EPYC).", "rev-vdW-DF2 states of a free atom in the DFT code (1 atoms): 30 s on 8 vCPUs (AMD EPYC).", "rev-vdW-DF2 relaxation of a bulk metal in the DFT code (1 atoms): 12 s on 8 vCPUs (AMD EPYC).", "HSE06+D3(BJ) single point of a clean slab, with the search for lower states, in the DFT code (47 atoms): 30 s on one H100.", "HSE06+D3(BJ) states of a free atom in the DFT code (1 atoms): 27 s on 8 vCPUs (AMD EPYC).", "HSE06+D3(BJ) single point of a clean slab, for its band edges, in the DFT code (47 atoms): 10 s on one H100."]}